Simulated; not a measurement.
{"property": "how strain changes a point defect's energies", "host": "wurtzite AlN", "formula": "AlN", "defect": "Ge on a site of Al paired with O on a site of N", "symbol": "Ge_Al–O_N", "method": "Plane-wave PAW DFT, in a supercell of 160 sites with one k-point away from Γ, Gaussian smearing of 0.01 eV and no symmetry, at 0 K and without vibrations, dispersion or spin–orbit coupling. Each charge starts from its own lowest site, structure and spin, which a search of many sites, rebonded shapes and random moves had found in r²SCAN and HSE06, without strain and with an older build. HSE06 relaxed the atoms to 0.005 eV/Å without strain, and to 0.01 at each strain of the series. DD-r²SCAN and r²SCAN each moved the atoms again, without strain. Each method has its own lattice and elastic constants, and its cutoff's middle is 510 eV in HSE06, 570 eV in DD-r²SCAN and 570 eV in r²SCAN. DD-r²SCAN is a dielectric-dependent global hybrid on r²SCAN, whose 23.6% of exact exchange is the inverse of r²SCAN's optical permittivity. G₀W₀ gives only the slope of the host's gap, on r²SCAN's orbitals and lattice and among 6×6×2 k-points, and warned that its gap or screening isn't converged. Each relaxed cell was searched for lower electronic states. A strained one starts from the unstrained structure and magnetic order, so another form may come lower under strain. Dipoles come from the stress less the perfect supercell's, averaged over the defect's own symmetry. Charged formation energies have Kumagai and Oba's correction, with r²SCAN's static permittivity and its slope in the strain. Their dipoles take the band edge's own slope, in place of the program's estimated offset.", "known_error": "Against measurements, and as a share of their mean size, HSE06 missed the volumes of 12 dopants in Si, Ge, GaAs and diamond by 20% on average, the pressure shifts of 16 levels in Si, Ge, GaAs and InP by 19%, and the traceless dipoles of 6 defects in Si and diamond by 26%, with every clear sign right. Most of those levels' shifts are largely the band's own. No other host was checked, and so no oxide or nitride.", "definitions": "Strain and stress are positive in tension. The conventional cell's a lies along x and its b in the plane of x and y, and tensors are listed as xx, yy, zz, yz, xz and xy. The elastic dipole is minus the formation energy's slope in the strain, with the atoms' chemical potentials fixed. The relaxation volume is that energy's slope in the pressure, where 1 Å³ is 6.24 meV/GPa. It's the crystal's change of volume at a fixed number of sites. An atom's listed neighbours are only its nearest, and may leave out bonds that are over about a tenth longer. A charged defect's values depend on where its electrons go, and have the Fermi level tied to the valence band's top unless they name the conduction band. Where a strain splits either edge, dipoles and slopes take its mean, while the series takes the highest valence state and the lowest conduction one. Under biaxial strain the crystal is a film on the named plane with a free face, and under uniaxial stress a bar along the named direction with free sides, both by linear elasticity. Slopes are for the printed orientation under each equivalent plane or direction. The series takes at each sign the one that lowers the energy most, as if the defect could turn. Each charge is oriented and turned by itself, so the difference of two charges' printed slopes needn't be a level's. The values hold only for the printed form and its copies under the host's symmetry. Any form on an unlike site or along an unlike bond (basal instead of along c, or the reverse) wasn't strained, though it can lie close in energy and have slopes of the other sign.", "notes": ["At the charge +2: In the search this pair lay above its separated parts at every Fermi level, so it isn't bound, and would last only while they can't move."], "host_crystal": {"space_group": "P6_3mc", "a_b_c_Å": {"HSE06": [3.105, 3.105, 4.968], "DD-r²SCAN": [3.094, 3.094, 4.951], "r²SCAN": [3.107, 3.107, 4.979]}, "volume_per_atom_Å3": {"HSE06": 10.37, "DD-r²SCAN": 10.26, "r²SCAN": 10.41}, "bulk_modulus_GPa": {"HSE06": 212, "DD-r²SCAN": 220, "r²SCAN": 210}, "elastic_constants_in_HSE06_GPa": {"C11": 406, "C12": 140, "C13": 110, "C33": 381, "C44": 123, "C66": 133}, "band_gap_eV": {"HSE06": 5.62, "DD-r²SCAN": 6.79, "r²SCAN": 4.91}, "gap_under_pressure_meV_per_GPa": {"HSE06": 43.7, "DD-r²SCAN": 43.8, "r²SCAN": 42.1, "G₀W₀": 47.5}, "dipole_to_add_per_unit_charge_for_the_conduction_band_in_HSE06_eV": [12.2, 12.2, 4.4, 0.0, 0.0, 0.0]}, "states": [{"charge": 2, "net_spin_μB": 0, "structure_in_HSE06": {"point_group_within_0.1_Å": "3m", "in_words": "One Ge has 3 N at 1.83 Å and 1 O at 1.99 Å, and lies on a site of Al, which in the perfect crystal has 4 neighbours at a mean 1.89 Å. One O has 3 Al at 1.98 Å and 1 Ge at 1.99 Å, and lies on a site of N, which in the perfect crystal has 4 neighbours at a mean 1.89 Å.", "nearest_atoms_Å": ["Ge 0.00 0.00 -0.99", "O 0.00 0.00 0.99", "N -1.53 -0.89 -1.44", "N 1.53 -0.89 -1.44", "N 0.00 1.77 -1.44", "Al 1.62 -0.94 1.65", "Al -1.62 -0.94 1.65", "Al 0.00 1.87 1.65"]}, "Bader_charges_and_volumes_in_HSE06": "Ge +2.16 e and 8.3 Å³; O -1.66 e and 14.0 Å³; the perfect host's Al +2.48 e and 3.7 Å³; the perfect host's N -2.48 e and 17.0 Å³", "elastic_dipole_eV": {"HSE06": [-5.7, -5.7, 12.8, 0.0, 0.0, 0.0], "DD-r²SCAN": [-6.2, -6.2, 12.7, 0.0, 0.0, 0.0], "r²SCAN": [-5.3, -5.3, 13.5, 0.0, 0.0, 0.0]}, "relaxation_volume_Å3": {"HSE06": 1.0, "DD-r²SCAN": 0.7, "r²SCAN": 1.3}, "relaxation_volume_with_the_Fermi_level_at_the_conduction_band_Å3": {"HSE06": 15.0, "DD-r²SCAN": 14.7, "r²SCAN": 14.8}, "slopes_of_the_formation_energy": {"meV_per_%_of_biaxial_strain": {"(0 0 1)": {"HSE06": 187, "DD-r²SCAN": 196, "r²SCAN": 181}}, "meV_per_%_of_strain_under_uniaxial_stress": {"[1 0 0], [1 1 0], [0 1 0]": {"HSE06": 66, "DD-r²SCAN": 70, "r²SCAN": 65}}}}, {"charge": 0, "net_spin_μB": 0, "structure_in_HSE06": {"point_group_within_0.1_Å": "m", "in_words": "One Ge has 3 N at 1.97 to 1.98 Å, and lies on a site of Al, which in the perfect crystal has 4 neighbours at a mean 1.89 Å. One O has 3 Al at 1.78 to 1.81 Å, and lies 0.84 Å from a site of N, which in the perfect crystal has 4 neighbours at a mean 1.89 Å.", "nearest_atoms_Å": ["O 1.06 -0.63 -0.52", "Ge -1.06 0.63 0.51", "Al 0.51 -0.30 -2.18", "Al 0.49 -2.08 0.39", "Al 2.02 0.61 0.39", "N -1.23 0.71 2.48", "N -2.73 -0.22 -0.14", "N -1.19 2.49 -0.14"]}, "Bader_charges_and_volumes_in_HSE06": "Ge +1.08 e and 14.1 Å³; O -1.79 e and 13.0 Å³", "elastic_dipole_eV": {"HSE06": [10.1, 5.5, 6.4, 2.7, -4.6, -4.0], "DD-r²SCAN": [10.5, 5.5, 6.4, 2.9, -5.0, -4.3], "r²SCAN": [10.6, 5.8, 6.5, 2.7, -4.7, -4.2]}, "relaxation_volume_Å3": {"HSE06": 5.5, "DD-r²SCAN": 5.4, "r²SCAN": 5.8}, "slopes_of_the_formation_energy": {"meV_per_%_of_biaxial_strain": {"(0 0 1)": {"HSE06": -120, "DD-r²SCAN": -124, "r²SCAN": -127}}, "meV_per_%_of_strain_under_uniaxial_stress": {"[1 0 0], [0 1 0]": {"HSE06": -72, "DD-r²SCAN": -76, "r²SCAN": -76}, "[1 1 0]": {"HSE06": 17, "DD-r²SCAN": 20, "r²SCAN": 17}}}}, {"charge": -2, "net_spin_μB": 0, "structure_in_HSE06": {"point_group_within_0.1_Å": "m", "in_words": "One Ge has 2 N at 2.09 Å, and lies 0.44 Å from a site of Al, which in the perfect crystal has 4 neighbours at a mean 1.89 Å. One O has 3 Al at 1.78 to 1.80 Å, and lies 0.63 Å from a site of N, which in the perfect crystal has 4 neighbours at a mean 1.89 Å. One N lies between the sites, with 3 Al at 1.80 to 1.82 Å and 1 Al at 1.99 Å. A site of N, which in the perfect crystal has 4 neighbours at a mean 1.89 Å, is empty, with 1 Ge at 1.68 Å and 3 Al at 1.90 to 1.95 Å from its middle.", "nearest_atoms_Å": ["O 1.60 -0.93 -1.88", "Ge -0.73 0.44 -0.76", "N -0.44 0.25 1.75", "Al 1.17 -0.68 -3.59", "Al 1.14 -2.44 -1.02", "Al 2.67 0.23 -1.01", "Al 1.11 -0.65 1.54", "Al -0.48 2.06 1.59", "Al -2.03 -0.62 1.59", "Al -0.43 0.24 3.74", "N -2.12 -0.76 -1.75", "N -0.41 2.24 -1.76"]}, "Bader_charges_and_volumes_in_HSE06": "Ge -0.06 e and 19.8 Å³; O -1.80 e and 13.8 Å³; N -2.47 e and 15.0 Å³", "elastic_dipole_eV": {"HSE06": [23.5, 20.4, 10.5, 2.1, -3.6, -2.7], "DD-r²SCAN": [24.3, 20.7, 11.1, 2.2, -3.9, -3.1], "r²SCAN": [23.4, 20.3, 10.0, 2.1, -3.7, -2.7]}, "relaxation_volume_Å3": {"HSE06": 13.3, "DD-r²SCAN": 13.2, "r²SCAN": 13.3}, "relaxation_volume_with_the_Fermi_level_at_the_conduction_band_Å3": {"HSE06": -0.7, "DD-r²SCAN": -0.8, "r²SCAN": -0.2}, "slopes_of_the_formation_energy": {"meV_per_%_of_biaxial_strain": {"(0 0 1)": {"HSE06": -379, "DD-r²SCAN": -388, "r²SCAN": -382}}, "meV_per_%_of_strain_under_uniaxial_stress": {"[1 0 0], [0 1 0]": {"HSE06": -155, "DD-r²SCAN": -161, "r²SCAN": -156}, "[1 1 0]": {"HSE06": -94, "DD-r²SCAN": -92, "r²SCAN": -96}}}}], "levels": [{"transition": "(+2/0)", "notes": ["These charges' lowest forms are different centres, on unlike sites, along unlike axes or with their parts exchanged. So this level and its shifts hold only if the defect can move from one to the other."], "above_the_valence_band_eV": {"HSE06": 3.07, "DD-r²SCAN": 3.63, "r²SCAN": 2.47}, "growth_of_its_distance_from_the_valence_band_meV_per_GPa": {"HSE06": 14, "DD-r²SCAN": 15, "r²SCAN": 14}, "growth_of_its_distance_from_the_conduction_band_meV_per_GPa": {"HSE06": 29, "DD-r²SCAN": 29, "r²SCAN": 28}}, {"transition": "(0/-2)", "above_the_valence_band_eV": {"HSE06": 5.35, "DD-r²SCAN": 5.96, "r²SCAN": 4.77}, "growth_of_its_distance_from_the_valence_band_meV_per_GPa": {"HSE06": 24, "DD-r²SCAN": 25, "r²SCAN": 24}, "growth_of_its_distance_from_the_conduction_band_meV_per_GPa": {"HSE06": 19, "DD-r²SCAN": 19, "r²SCAN": 19}}], "agreement_of_the_methods": "Each of the defect's volumes and slopes has 3 methods. Of the 17 that aren't close to zero, they agree on every sign, and their range is a median 5% of the largest size. They agree on the order of the charges' volumes.", "series_in_HSE06": {"hydrostatic_pressure": {"volume_change_%": [-1.5, 0.0, 1.5], "pressure_GPa": [3.27, 0.0, -3.08], "band_gap_eV": [5.761, 5.623, 5.485], "charge_+2": {"change_in_formation_energy_meV": [21, 0, -20], "the_same_at_the_conduction_band_meV": [297, 0, -295], "mean_distance_from_Ge_to_its_3_nearest_N_Å": [1.821, 1.828, 1.835], "mean_distance_from_O_to_its_3_nearest_Al_Å": [1.969, 1.982, 1.995]}, "charge_0": {"change_in_formation_energy_meV": [109, 0, -109], "mean_distance_from_Ge_to_its_3_nearest_N_Å": [1.964, 1.975, 1.987], "mean_distance_from_O_to_its_3_nearest_Al_Å": [1.791, 1.799, 1.806]}, "charge_-2": {"change_in_formation_energy_meV": [262, 0, -264], "mean_distance_from_Ge_to_its_2_nearest_N_Å": [2.078, 2.091, 2.103], "mean_distance_from_O_to_its_3_nearest_Al_Å": [1.784, 1.792, 1.8]}, "(+2/0)_between_different_centres_above_the_valence_band_eV": [3.118, 3.074, 3.029], "(0/-2)_above_the_valence_band_eV": [5.43, 5.353, 5.276]}, "biaxial_strain_on_(0 0 1)": {"strain_%": [-2.0, -1.0, 0.0, 1.0, 2.0], "stress_GPa": [-10.51, -5.05, 0.0, 4.65, 8.92], "volume_change_per_unit_strain": 1.42, "band_gap_eV": [6.014, 5.84, 5.623, 5.405, 5.189], "rise_of_the_valence_top_beyond_its_mean_slope_meV": [28, -2, 0, -4, -15], "charge_+2": {"change_in_formation_energy_meV": [-326, -193, 0, 175, 331], "the_same_at_the_conduction_band_meV": [457, 242, 0, -260, -536], "mean_distance_from_Ge_to_its_3_nearest_N_Å": [1.811, 1.819, 1.828, 1.837, 1.847], "mean_distance_from_O_to_its_3_nearest_Al_Å": [1.948, 1.965, 1.982, 2.0, 2.018]}, "charge_0": {"change_in_formation_energy_meV": [189, 108, 0, -130, -277], "mean_distance_from_Ge_to_its_3_nearest_N_Å": [1.952, 1.964, 1.975, 1.987, 1.999], "mean_distance_from_O_to_its_3_nearest_Al_Å": [1.791, 1.795, 1.799, 1.803, 1.809]}, "charge_-2": {"change_in_formation_energy_meV": [625, 363, 0, -385, -786], "mean_distance_from_Ge_to_its_2_nearest_N_Å": [2.051, 2.07, 2.091, 2.115, 2.142], "mean_distance_from_O_to_its_3_nearest_Al_Å": [1.783, 1.788, 1.792, 1.797, 1.802]}, "(+2/0)_between_different_centres_above_the_valence_band_eV": [3.331, 3.224, 3.074, 2.921, 2.77], "(0/-2)_above_the_valence_band_eV": [5.571, 5.481, 5.353, 5.226, 5.098]}, "uniaxial_stress_along_[1 0 0]_unless_another_is_named": {"strain_%": [-1.0, 0.0, 1.0], "stress_GPa": [-3.53, 0.0, 3.35], "volume_change_per_unit_strain": 0.51, "band_gap_eV": [5.698, 5.623, 5.544], "charge_+2": {"change_in_formation_energy_meV": [-67, 0, 64], "the_same_at_the_conduction_band_meV": [84, 0, -94], "mean_distance_from_Ge_to_its_3_nearest_N_Å": [1.825, 1.828, 1.832], "mean_distance_from_O_to_its_3_nearest_Al_Å": [1.976, 1.982, 1.988]}, "charge_0": {"direction": ["[1 1 0]", null, "[1 0 0]"], "change_in_formation_energy_meV": [-19, 0, -75], "mean_distance_from_Ge_to_its_3_nearest_N_Å": [1.971, 1.975, 1.979], "mean_distance_from_O_to_its_3_nearest_Al_Å": [1.793, 1.799, 1.799]}, "charge_-2": {"direction": ["[1 1 0]", null, "[1 0 0]"], "change_in_formation_energy_meV": [88, 0, -161], "mean_distance_from_Ge_to_its_2_nearest_N_Å": [2.075, 2.091, 2.094], "mean_distance_from_O_to_its_3_nearest_Al_Å": [1.788, 1.792, 1.793]}, "(+2/0)_between_different_centres_above_the_valence_band_eV": [3.098, 3.074, 3.004], "(0/-2)_above_the_valence_band_eV": [5.407, 5.353, 5.31]}}, "run_times": ["HSE06 relaxation and search for lower states of the perfect supercell, in the DFT code (160 atoms): 27 s on one H200.", "HSE06 relaxation and search for lower states, in the DFT code, 3 runs (160 atoms): 1,125 to 2,181 s each on 8 vCPUs (AMD EPYC, Intel Xeon).", "HSE06 relaxations and searches for lower states under strain of the perfect supercell, in the DFT code, 4 runs (160 atoms): 36 to 61 s each on one H200.", "HSE06 relaxations and searches for lower states under strain, in the DFT code, 3 runs (160 atoms): 16,431 to 18,315 s each on 8 vCPUs (Intel Xeon).", "DD-r²SCAN relaxation and search for lower states of the perfect supercell, in the DFT code (160 atoms): 27 s on one H200.", "DD-r²SCAN relaxation and search for lower states, in the DFT code, 3 runs (160 atoms): 1,484 to 1,807 s each on 8 vCPUs (Intel Xeon).", "r²SCAN relaxation and search for lower states of the perfect supercell, in the DFT code (160 atoms): 79 s on 8 vCPUs (AMD EPYC).", "r²SCAN relaxation and search for lower states, in the DFT code, 3 runs (160 atoms): 156 to 266 s each on 8 vCPUs (Intel Xeon)."]}